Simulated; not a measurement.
{"property": "local vibrational modes of a defect", "host": "rock-salt MgO", "formula": "MgO", "defect": "B on a site of Mg", "symbol": "B_Mg", "charge": "-1", "space_group_of_the_host": "Fm-3m", "series": ["Local modes of an atom on a site of Mg in rock-salt MgO", "Local modes of B_Mg in rock-salt MgO, by charge", "Local modes of B_Mg(-1) across hosts"], "method": "Every value is calculated by DFT, and not measured, in the plane-wave PAW program VASP 6.6.1, and is in the meta-GGA r²SCAN unless it's under another method's name. The cell has 78 sites, on the lattice of r²SCAN in our DFT code, with one mean-value k-point, a cutoff of 500 eV and the PAW files B_GW, Mg and O_GW_new. Its charge has a uniform background, and its forces no correction for that. Each run began with a rough one in PBEsol, from neutral atoms, whose mismatch in charge can set off a BRMIX warning there. The form and spin that it starts from were the lowest at this charge in HSE06, in a search of many sites, shapes and spins in our DFT code, on an earlier build, in which this charge is stable for some Fermi levels. That leaves out states whose carrier spreads into the host's bands. Such a search misses a lower form in about 4% of cases. r²SCAN relaxed that start, and moved the light atom (B#1) by ±0.02 Å along three axes. The other force constants began as the perfect supercell's in r²SCAN, with guessed springs for new bonds. Those that a local mode needs were then calculated, by further moves along it, until at least 95% of it lay along calculated moves. That analysis is by our own code. To compare methods, the screened hybrid HSE06 and the GGAs PBEsol and RPBE were each set to relax the defect in that cell, and to move it there along the highest of those modes, up to three (only the highest of a degenerate set), allowing for a small change in their shape. All keep that one lattice. Each method's own would change its values. There is no dispersion term, spin–orbit coupling, temperature or zero-point expansion of the lattice.", "lab_check": "For modes of heavier atoms, r²SCAN passed a check against 45 measured lines in semiconductors, with none in an oxide. It found no mode for one. Its harmonic values of the rest were 2.0% off on average and 9% at worst, and its changes between defects in one host were 8% off, with the right sign in 269 of the 270 that were over 3%. HSE06 was about 2% off, and PBEsol and RPBE 3 to 4% too low. Over both H and heavier atoms, 45 isotope shifts were 4.6% off. Most of the measured lines were read in abstracts, reviews and tables, and no mode in a gap of the host's bands was among them.", "known_error": "In 95 defects in oxides, nitrides and other crystals with wide gaps, a cell of about twice this size changed local modes by 0.5% on average and 2.6% at most, but for one that relaxed otherwise. A 2×2×2 k-mesh changed those of about 120 defects by 0.2% on average and 3% at most. Harder PAW files at 950 eV changed 115 defects' modes by 0.5% on average and 7% at most. Moving every atom changed three defects' by at most 0.2%. A mode near a band's edge can count as local in one cell and not in another, and one can be missed if it's weakly localised, above all in a gap, or if it lies mostly on a displaced neighbour. Under 1,000 cm⁻¹ HSE06's values, which come from its forces, are now and then rough. ", "definitions": "A local mode here lies outside the perfect crystal's phonon bands (over 1% above their top, or in a gap and 2.5% clear of them), and has at least 30% of its kinetic energy on the light atoms and their neighbours. The defect's other atoms may have modes of their own, which are given apart, and only where they were calculated and lie over 2% above the bands. The point group is that of the atoms within about 3 Å of the defect, to 0.05 Å. Modes that it makes degenerate are given as one, at their mean, since the cell's shape and its k-points can split them, and can lower the point group too. Wavenumbers are harmonic unless they're called anharmonic, and are for each element's commonest isotope. Whether a mode shows in infrared absorption or Raman scattering isn't calculated. A light atom's force constants and own wavenumbers are with every other atom held, along its three principal axes, and aren't lines of a spectrum. Its quartiles are those of the wavenumbers among which its kinetic energy along that axis is shared once all atoms move. Inside the host's bands these are rough, since they rest mostly on the perfect crystal's force constants, and are no sharp lines. A small v is a vacancy.", "structure_in_r²SCAN": {"shape": "One B lies 0.70 Å from a 6-fold site of Mg, with 1 O at 1.35 Å.", "point_group": "C4v", "atoms_Å": {"B#1": "0.000 0.000 0.000", "O#2": "1.350 0.000 -0.001"}, "largest_force_left_eV/Å": 0.007}, "electrons_in_r²SCAN": {"net_spin_μB": 0, "least_gap_within_one_spin_at_the_k_point_eV": 3.07, "energies_of_other_net_spins_above_it_unrelaxed_eV": {"2 μB": 1.86}}, "top_of_the_host's_phonon_bands_in_r²SCAN": "703 cm⁻¹, from the force constants of a perfect cell of 160 sites. Those lack the long-range field of the longest longitudinal optical waves, which may lie higher, or in a gap. Without that field a gap among the optical bands can also close, and a mode in it then isn't listed.", "local_modes": [{"r²SCAN_wavenumber_cm⁻¹": 1097, "degeneracy": 1, "lies": "56% above the host's phonon bands", "motion": "It mainly stretches O#2–B#1.", "shares_of_its_kinetic_energy": {"B#1": 0.51, "O#2": 0.46}, "moves_for_a_longest_of_1": {"B#1": "-1.00 0.00 0.00", "O#2": "0.79 0.00 0.00"}, "changes_of_bonds_with_those_moves": {"B#1–O#2": 1.79}, "direction_of_B#1's_move": "0° from a ⟨100⟩ direction", "isotopes_in_r²SCAN": [{"change": "¹⁰B in place of ¹¹B at B#1", "wavenumber_cm⁻¹": 1125, "shift_cm⁻¹": 27.5}, {"change": "¹⁸O in place of ¹⁶O at O#2", "wavenumber_cm⁻¹": 1069, "shift_cm⁻¹": -28.6}], "by_method_cm⁻¹": {"r²SCAN": 1097, "HSE06": 1136, "PBEsol": 1003, "RPBE": 977}, "methods'_range_as_%_of_their_mean": 15.1}], "light_atoms_in_r²SCAN": [{"atom": "B#1", "neighbours_Å": {"O#2": 1.35}, "principal_axes": [{"axis": "-1.00 0.00 0.00", "force_constant_eV/Å²": 25.9, "own_wavenumber_cm⁻¹": 800, "quartiles_cm⁻¹": [170, 1100, 1100]}, {"axis": "0.00 1.00 0.06", "force_constant_eV/Å²": 8.4, "own_wavenumber_cm⁻¹": 455, "quartiles_cm⁻¹": [360, 470, 520]}, {"axis": "0.00 -0.06 1.00", "force_constant_eV/Å²": 8.17, "own_wavenumber_cm⁻¹": 449, "quartiles_cm⁻¹": [350, 480, 510]}]}], "bonds_by_method_Å": {"B#1–O#2": {"r²SCAN": 1.35, "HSE06": 1.342, "PBEsol": 1.377, "RPBE": 1.387}}, "host_crystal": {"primitive_cell_Å": ["2.1019 -2.1019 0.0000", "-2.1019 0.0000 -2.1019", "2.1019 2.1019 0.0000"], "supercell_matrices": {"78 sites": [[-1, 3, 1], [1, 3, 4], [4, 3, 2]]}}, "run_times": ["r²SCAN relaxation, force constants and local modes, in VASP, in the small cell (78 atoms): 596 s on 16 vCPUs (AMD EPYC).", "HSE06 relaxation and displacements, in VASP, in the small cell (78 atoms): 851 s on 32 vCPUs (AMD EPYC).", "PBEsol relaxation and displacements, in VASP, in the small cell (78 atoms): 190 s on 16 vCPUs (AMD EPYC).", "RPBE relaxation and displacements, in VASP, in the small cell (78 atoms): 144 s on 16 vCPUs (AMD EPYC).", "r²SCAN single point at another spin, in VASP, in the small cell (78 atoms): 155 s on 16 vCPUs (AMD EPYC)."]}